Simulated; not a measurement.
{"series": "Core-level shifts of the host's atoms around a guest on a site of In next to an interstitial O in crystalline InGaZnO₄, with Ga and Zn ordered in rows", "what_changes": "the guest and the charge, and with them at times the shape or the kind of site", "about": "These values are gathered from the members' own records, and the series may have further members that aren't given here. A pair of members is compared in the methods that have both. The methods disagree on it if two put it in opposite orders, each by more than any stated margin, and it's otherwise too close to tell if one is within that margin. Signs are counted likewise. A percentage is null where the mean size is within the margin. Agreement between methods doesn't show that they're right.", "quantities": [{"quantity": "the O 1s shift of any O that is bonded to H, or else of the defect's own O, or else of the one whose bonds it changes most, or if our count of bonds finds none, of the one within 5.5 Å that has the largest initial-state shift, against its own site in the perfect crystal (or, if it's on none, the mean of the sites), in eV", "methods_and_checks": ["Each is a ΔSCF shift in VASP, with a whole core hole, on r²SCAN's structure in a cell of 168 sites, and is positive for a higher binding energy. A small v is a vacancy. This method missed its lab check: r²SCAN's shifts of hosts' atoms were a mean 56% off those measured for the same bonds at surfaces, at interfaces and in films, mostly too large at charged defects and too small at neutral ones, and its shifts of guests were 89% off. That of Si–H in silicon had the wrong sign, and no metal's line was checked."], "members": [{"member": "Hf_In–O_i(+1)", "note": "The O is part of the defect itself, on no site of O's own or sharing one, and has 1 O at 1.46 Å, 1 Ga at 1.98 Å and 1 Hf at 2.19 Å. The site of In that holds Hf is of kind 1 of 2, which has 6 O at 2.17 to 2.23 Å in the perfect crystal. The site of O that holds O and O is of kind 4 of 4, which has 1 Ga at 1.94 Å and 3 In at 2.21 to 2.23 Å in the perfect crystal.", "r²SCAN": 2.03, "HSE06": 2.11, "PBEsol": 1.94}, {"member": "Hf_In–O_i(-1)", "note": "The O is part of the defect itself, on no site of O's own or sharing one, and has 1 Hf at 2.04 Å, 2 Zn at 2.04 to 2.58 Å, 1 In at 2.06 Å and 4 O at 2.40 to 2.55 Å. The empty site of O is of kind 3 of 4, which has 1 Zn at 1.98 Å and 3 In at 2.15 to 2.17 Å in the perfect crystal. The site of In that holds Hf is of kind 2 of 2, which has 6 O at 2.15 to 2.21 Å in the perfect crystal.", "r²SCAN": -1.81, "HSE06": -1.82, "PBEsol": -1.7}, {"member": "Sn_In–O_i(+1)", "note": "The O is part of the defect itself, on no site of O's own or sharing one, and has 1 O at 1.45 Å, 1 Ga at 1.91 Å and 1 In at 2.18 Å. The site of In that holds Sn is of kind 2 of 2, which has 6 O at 2.15 to 2.21 Å in the perfect crystal. The site of O that holds O and O is of kind 4 of 4, which has 1 Ga at 1.94 Å and 3 In at 2.21 to 2.23 Å in the perfect crystal.", "r²SCAN": 2.25, "HSE06": 2.37, "PBEsol": 2.11}, {"member": "W_In–O_i(+1)", "note": "The O is part of the defect itself, on no site of O's own or sharing one, and has 1 W at 1.99 Å, 2 In at 2.08 Å and 4 O at 2.29 to 2.39 Å. The site of In that holds W is of kind 1 of 2, which has 6 O at 2.17 to 2.23 Å in the perfect crystal.", "r²SCAN": -0.09, "HSE06": 0.0, "PBEsol": -0.05}, {"member": "W_In–O_i(+3)", "note": "The O is part of the defect itself, on no site of O's own or sharing one, and has 1 O at 1.44 Å and 1 W at 2.01 Å. The site of In that holds W is of kind 1 of 2, which has 6 O at 2.17 to 2.23 Å in the perfect crystal. The site of O that holds O and O is of kind 4 of 4, which has 1 Ga at 1.94 Å and 3 In at 2.21 to 2.23 Å in the perfect crystal.", "r²SCAN": 2.86, "HSE06": 2.96, "PBEsol": 2.76}], "agreement": {"margin": 0.1, "all methods": {"on_each_member's_sign": {"agree": 4, "disagree": 0, "too_close_to_tell": 1}, "on_each_pair's_order": {"agree": 10, "disagree": 0}}, "HSE06 against r²SCAN": {"on_each_member's_sign": {"agree": 4, "disagree": 0, "too_close_to_tell": 1}, "on_each_pair's_order": {"agree": 10, "disagree": 0}, "mean_difference": 0.076, "mean_absolute_difference_as_percent_of_the_mean_size": 4.4, "mean_absolute_difference_in_changes_between_members_as_percent_of_their_mean_size": 2.4}, "PBEsol against r²SCAN": {"on_each_member's_sign": {"agree": 4, "disagree": 0, "too_close_to_tell": 1}, "on_each_pair's_order": {"agree": 10, "disagree": 0}, "mean_difference": -0.036, "mean_absolute_difference_as_percent_of_the_mean_size": 5.3, "mean_absolute_difference_in_changes_between_members_as_percent_of_their_mean_size": 5.5}}}, {"quantity": "the In 3d shift of the defect's own In, or else of the one whose bonds it changes most, or if our count of bonds finds none, of the one within 5.5 Å that has the largest initial-state shift, against its own site in the perfect crystal (or, if it's on none, the mean of the sites), in eV", "methods_and_checks": ["Each is a ΔSCF shift in VASP, with a whole core hole, on r²SCAN's structure in a cell of 168 sites, and is positive for a higher binding energy. A small v is a vacancy. This method missed its lab check: r²SCAN's shifts of hosts' atoms were a mean 56% off those measured for the same bonds at surfaces, at interfaces and in films, mostly too large at charged defects and too small at neutral ones, and its shifts of guests were 89% off. That of Si–H in silicon had the wrong sign, and no metal's line was checked."], "members": [{"member": "W_In–O_i(+1)", "note": "The In is on or near a site of its own, 2.1 Å from the nearest part of the defect, and has 5 O at 2.08 to 2.28 Å. The site of In that holds W is of kind 1 of 2, which has 6 O at 2.17 to 2.23 Å in the perfect crystal.", "r²SCAN": 0.66, "HSE06": 0.71, "PBEsol": 0.6}, {"member": "W_In–O_i(+3)", "note": "The In is on or near a site of its own, 3.4 Å from the nearest part of the defect, and has 7 O at 2.13 to 2.63 Å. The site of In that holds W is of kind 1 of 2, which has 6 O at 2.17 to 2.23 Å in the perfect crystal. The site of O that holds O and O is of kind 4 of 4, which has 1 Ga at 1.94 Å and 3 In at 2.21 to 2.23 Å in the perfect crystal.", "r²SCAN": 1.12, "HSE06": 1.14, "PBEsol": 1.04}], "agreement": {"margin": 0.1, "all methods": {"on_each_member's_sign": {"agree": 2, "disagree": 0}, "on_each_pair's_order": {"agree": 1, "disagree": 0}}, "HSE06 against r²SCAN": {"on_each_member's_sign": {"agree": 2, "disagree": 0}, "on_each_pair's_order": {"agree": 1, "disagree": 0}, "mean_difference": 0.035, "mean_absolute_difference_as_percent_of_the_mean_size": 3.9, "mean_absolute_difference_in_changes_between_members_as_percent_of_their_mean_size": 6.5}, "PBEsol against r²SCAN": {"on_each_member's_sign": {"agree": 2, "disagree": 0}, "on_each_pair's_order": {"agree": 1, "disagree": 0}, "mean_difference": -0.07, "mean_absolute_difference_as_percent_of_the_mean_size": 7.9, "mean_absolute_difference_in_changes_between_members_as_percent_of_their_mean_size": 4.3}}}]}